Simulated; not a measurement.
{"formula": "FeSc7Cl12", "space_group": "R-3", "property": "band gap", "method": {"name": "HSE06, without phonons or spin–orbit coupling", "program": "dft", "known_error": "In our tests on 44 magnetic insulators of 3d metals, HSE06 missed the measured gap, mostly an edge of absorption, by 0.7 eV on average, and was usually too wide."}, "notes": ["Whether the gap is direct is judged in the zone of the magnetic cell, which is twice as large as the crystal's primitive cell and folds its bands.", "HSE06 can hold up moments and open a false gap in a compound that is really a metal, as many with one d electron or a mixed valence are.", "The remaining notes are on the crystal's structure and ground state.", "r²SCAN can choose the wrong magnetic order, or give one to a crystal that really has none."], "values": {"band_gap_eV": 0.5, "gap_type": "indirect, but nearly direct", "least_direct_gap_eV": 0.52, "sizes_of_the_largest_moments_within_atomic_spheres_μB": {"Fe": 1.1, "Sc": 0.16}}, "structure": {"cell": {"a": 13.297, "c": 9.189}, "sites": [["Fe", "3a", 0, 0, 0], ["Sc", "3b", 0, 0, 0.5], ["Sc", "18f", 0.0437, 0.1664, 0.8572], ["Cl", "18f", 0.0213, 0.5851, 0.6573], ["Cl", "18f", 0.0468, 0.1693, 0.3363]], "relaxed_in": "r²SCAN", "starting_structure": "a guess, made by putting other elements into another crystal's structure, and relaxing or resizing it with learned potentials"}, "ground_state": {"method": "r²SCAN", "program": "dft", "energy_above_hull_meV_per_atom": 0, "band_gap_eV": 0.12, "magnetic_order": "antiferromagnetic"}, "run_times": {"this_property": ["HSE06 single point with band energies, 3 runs (40 atoms, 4 k-points, spin-polarised): from 1.9 min to 5.5 min (both of those: bands at 5 k-points) on 32 vCPUs (Intel Xeon), summing to 10 min.", "PBEsol+U single point, 4 runs (40 atoms, 4 k-points, spin-polarised): 19 to 33 s each on 4 vCPUs (Intel Xeon), summing to 98 s.", "PBEsol+U search for the lowest filling of the orbitals (40 atoms, 4 k-points, spin-polarised, light settings): 41 s on 4 vCPUs (Intel Xeon).", "Together these used 5.7 vCPU-hours."]}}